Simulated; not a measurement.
{"series": "Local modes of B_Ga–v_Ga(-3) across hosts", "what_changes": "the host", "about": "These values are gathered from the members' own records, and the series may have further members that aren't given here. A pair of members is compared in the methods that have both. The methods disagree on it if two put it in opposite orders, each by more than any stated margin, and it's otherwise too close to tell if one is within that margin. Signs are counted likewise. A percentage is null where the mean size is within the margin. Agreement between methods doesn't show that they're right.", "quantities": [{"quantity": "the harmonic wavenumber of the highest local vibrational mode of the defect's light atoms and their neighbours, in cm⁻¹", "methods_and_checks": ["Plane-wave PAW DFT in VASP, by finite displacements, in cells of 64 to 224 sites. Each method relaxes the defect itself, on one fixed lattice. A mode counts as local only outside the host's phonon bands, so a defect with none may still vibrate faster than one whose mode lies in a gap between them. Another method's value is for the mode that is highest in r²SCAN, though it may not be that method's own highest. It's r²SCAN's value times their ratio, which may be from a smaller cell or fewer k-points. A small v is a vacancy. For modes of heavier atoms, r²SCAN passed a check against 45 measured lines in semiconductors, with none in an oxide. It found no mode for one. Its harmonic values of the rest were 2.0% off on average and 9% at worst, and its changes between defects in one host were 8% off, with the right sign in 269 of the 270 that were over 3%. HSE06 was about 2% off, and PBEsol and RPBE 3 to 4% too low."], "members": [{"member": "wurtzite GaN", "note": "In r²SCAN it lies 27% above the host's phonon bands. The light atom with the largest share is B (47%), which is nearest to N at 1.51 Å and N at 1.70 Å.", "r²SCAN": 943.0, "HSE06": 953.0, "PBEsol": 930.0, "RPBE": 934.0}, {"member": "zinc-blende GaAs", "note": "In r²SCAN it lies 85% above the host's phonon bands. The light atom with the largest share is B (94%), which is nearest to As at 2.14 Å and As at 2.16 Å.", "r²SCAN": 526.0, "HSE06": 550.0, "PBEsol": 532.0, "RPBE": 536.0}], "agreement": {"margin": 10.0, "all methods": {"on_each_member's_sign": {"agree": 2, "disagree": 0}, "on_each_pair's_order": {"agree": 1, "disagree": 0}}, "HSE06 against r²SCAN": {"on_each_member's_sign": {"agree": 2, "disagree": 0}, "on_each_pair's_order": {"agree": 1, "disagree": 0}, "mean_difference": 17.0, "mean_absolute_difference_as_percent_of_the_mean_size": 2.3, "mean_absolute_difference_in_changes_between_members_as_percent_of_their_mean_size": 3.4}, "PBEsol against r²SCAN": {"on_each_member's_sign": {"agree": 2, "disagree": 0}, "on_each_pair's_order": {"agree": 1, "disagree": 0}, "mean_difference": -3.5, "mean_absolute_difference_as_percent_of_the_mean_size": 1.3, "mean_absolute_difference_in_changes_between_members_as_percent_of_their_mean_size": 4.6}, "RPBE against r²SCAN": {"on_each_member's_sign": {"agree": 2, "disagree": 0}, "on_each_pair's_order": {"agree": 1, "disagree": 0}, "mean_difference": 0.5, "mean_absolute_difference_as_percent_of_the_mean_size": 1.3, "mean_absolute_difference_in_changes_between_members_as_percent_of_their_mean_size": 4.6}}}]}